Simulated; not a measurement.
{"formula": "TiPt3Zn2", "space_group": "P-3m1", "property": "Bader charges", "method": {"name": "r²SCAN, with Bader's analysis of the density", "program": "our DFT code", "known_error": "In our tests on over 100 crystals, our DFT code's and VASP's mean charges of an element differed by 0.01 e in the median, and by about 0.3 e at most, in perchlorates, where our DFT code's match a calculation with all the electrons."}, "notes": ["Sites are numbered by element in the order of the structure's list, and are given only where an element's atoms differ by 0.05 e or more.", "A Bader charge is not an oxidation state: in a salt it's usually smaller, and in an alloy it also counts how the atoms share the space.", "Our own script averages the atoms' charges, and gives any maximum of the density on a bond between two like atoms of a non-metal or metalloid to those atoms.", "Electrons between the atoms, as in an electride, count as an atom's unless the density has a maximum there.", "The values leave out spin–orbit coupling."], "values": {"mean_charges_e": {"Ti": 1.66, "Pt": -0.96, "Zn": 0.61}, "charges_of_unlike_sites_e": {"Pt1": -0.97, "Pt2": -0.81, "Pt3": -1.1, "Zn1": 0.56, "Zn2": 0.67, "Zn3": 0.61}, "mean_basin_volumes_Å3": {"Ti": 8.8, "Pt": 19.5, "Zn": 10.4}}, "structure": {"cell": {"a": 4.372, "c": 10.657}, "sites": [["Ti", "2d", "1/3", "2/3", 0.1694], ["Pt", "2c", 0, 0, 0.2513], ["Pt", "2d", "1/3", "2/3", 0.4152], ["Pt", "2d", "1/3", "2/3", 0.9145], ["Zn", "1a", 0, 0, 0], ["Zn", "1b", 0, 0, 0.5], ["Zn", "2d", "1/3", "2/3", 0.6649]], "relaxed_in": "r²SCAN", "starting_structure": "a guess, made by putting other elements into a known structure and scaling its cell"}, "ground_state": {"method": "r²SCAN", "program": "our DFT code", "energy_above_hull_meV_per_atom": 84, "magnetic_order": "none"}, "run_times": {"this_property": ["Our DFT code, r²SCAN single point with Bader charges (12 atoms, 605 k-points): 50 s on 4 vCPUs (Intel Xeon)."]}}